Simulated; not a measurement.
{"reaction": "WCl5 + SiH2Cl2 → WHCl4 + SiHCl3", "what": "Exchange of ligands in the gas: Cl on W changes places with H on the Si of SiH2Cl2.", "about": "One reaction of two uncharged molecules in the gas. The first is a precursor for atomic layer or chemical vapour deposition, a fragment of one or the product of its earlier exchanges, and the other a co-reactant, etchant, by-product or radical that it may meet. Such reactions run where doses overlap, and are only analogues of those on a surface. The reaction was listed by rule, so the same pair may react faster in another way, and its molecules may never have been made. Each is taken as a monomer, though some, such as BH3 and many of Al's, dimerise. Formulas show which atoms are joined, and no multiple bonds.", "method": {"program": "PySCF 2.15.1, in Gaussian basis sets with density fitting. Elements beyond Kr have scalar-relativistic core potentials, and lighter ones no relativity.", "search": "The learned potential OrbMol-v2 searched each molecule's shapes, conformers and spins. It sought the path from random guesses with the bonds half made, and by drawing the free molecules together, and followed each saddle down on both sides. Isomers of one complex are taken to interconvert freely.", "structures": "The lowest few forms of each molecule and the lowest path's saddles were relaxed in ωB97X-D3(BJ), in def2-TZVP with def2-SVP on C and H. So were that path's intermediates, and the reactants' complex and the deepest one where the potential binds them by over 34 kJ/mol, in one whole spin. That functional also gave the harmonic vibrations (by finite differences), the dipoles, the Mayer bond orders and the Hirshfeld charges, whose free atoms are spherical, spin-restricted Hartree–Fock ones.", "energies": "Single points on those structures in def2-TZVPD, with no counterpoise correction. ωB97M-V is the main method, and each molecule has the spin that is lowest in it. Open shells are unrestricted, and so is a singlet saddle, pair's complex or molecule with a partly filled d shell, where ωB97X-D3(BJ) finds that lower. Those states were tested for stability only in that functional, from which the others start. The d⁰ molecules of Cr, Ru and Os were tested too, unless a doubt says otherwise, but are taken as open shells only where all four functionals prefer that by 8 kJ/mol or more, since exact exchange favours it. Other singlet molecules are restricted and untested. r²SCAN has no exact exchange, and usually puts barriers too low. Spin–orbit coupling is left out, but for the levels of free O, OH and halogen atoms, which are from separate first-order PBE0 runs in our DFT code.", "CCSD(T)": "On restricted Hartree–Fock orbitals with a frozen core, in def2-TZVPP, plus MP2's change on going to def2-QZVPP. It isn't extrapolated to a complete basis. Transition metals' outer s and p shells, and the d shells of Ga to Br and In to I, are correlated in these valence bases with no counterpoise correction, which overbinds their saddles and complexes (by up to 26 kJ/mol, or 39%, in a few tests in MP2).", "thermal_terms": "Ideal gases at 1 bar, of rigid rotors with unscaled harmonic vibrations, each in one conformer. The entropy of modes under about 100 cm⁻¹ is damped by Grimme's formula. All the methods share these terms.", "rates": "Transition-state theory from the free reactants over each saddle, with Eckart's tunnelling. That is in series with their meeting, as hard spheres 5 Å across, and with the products' parting, by detailed balance with such a meeting (or for a single product, with its falling apart at kT/h). They're forward rates, in the limit of high pressure, with any complex in a steady state. An error of 10 kJ/mol changes one eightfold at 300 °C. The shared entropies' error can be tenfold too, and isn't in the spread."}, "known_errors": ["Against measurements on small molecules, ωB97M-V missed three of our five marks. Its reaction enthalpies are off by 7 kJ/mol on average (8%) in 27 cases with no transition metal, which passed, and by 20 (24%) in 14 with one, which missed. Its 16 rates of abstraction are off threefold on average, which passed. Its 12 other rates are off twentyfold, and their changes between like cases by 106%, which missed. The worst are its only two of transition metals: Ti(NMe2)4 with NH3 is ten million times too slow, for no known reason, and Fe(CO)4 with H2, which changes spin, 20,000 times too fast. Its 20 activation energies are off by 7 kJ/mol (42%), which missed. In that order CCSD(T), which lacks that Ti case, is off by 6%, 16%, elevenfold, eightfold and 21%. Four more cases have no calculated rate. Nearly all the rates are of silanes and germanes, and none is of Mo, W, Ru, Rh or Ir, nor of an exchange between centres, a silylation, an addition to an oxo or a transfer of O.", "In 47 random cases with a rate, most of them small, a separate search from other random starts gave one over ten times higher in 1 (2%), by 300,000 times, and over ten times lower in 2.", "DFT refines only the potential's lowest saddle for a stage, unless that fails. "], "molecules": {"WCl5": {"spin": "doublet", "reacting_bonds": ["W–Cl 2.30 Å, order 1.10"], "charges_e": ["W +0.51"], "dipole_D": 0.77, "symmetry_number": 6}, "SiH2Cl2": {"spin": "singlet", "reacting_bonds": ["Si–H 1.47 Å, order 0.94"], "charges_e": ["Si +0.35"], "dipole_D": 1.23, "symmetry_number": 2}, "WHCl4": {"spin": "doublet", "reacting_bonds": ["W–H 1.68 Å, order 0.93"], "charges_e": ["W +0.49"], "dipole_D": 1.07, "symmetry_number": 1}, "SiHCl3": {"spin": "singlet", "reacting_bonds": ["Si–Cl 2.03 Å, order 1.22"], "charges_e": ["Si +0.35"], "dipole_D": 0.83, "symmetry_number": 3}}, "reaction_enthalpy_at_298_K_kJ_mol": {"ωB97M-V": -15.9, "PW6B95-D3(BJ)": -5.1, "PBE0-D3(BJ)": -8.9, "r²SCAN-D4": -3.0, "CCSD(T)": -8.6, "range": "12.9 kJ/mol, 155% of their mean size", "signs": "agree"}, "of_which_zero_point_kJ_mol": 1.0, "reaction_entropy_at_298_K_J_mol_K": 16.3, "ωB97M-V_reaction_free_energy_at_1_bar_kJ_mol": {"100 °C": -22.1, "200 °C": -23.8, "300 °C": -25.4, "400 °C": -27.1}, "paths": [{"whole_spin": "doublet", "tries": 192, "path": "The lowest found. A lower one may exist.", "stages": [{"saddle_between": "the reactants' complex and the products' complex, by descents in DFT", "imaginary_mode_cm-1": "92i", "enthalpy_over_the_free_reactants_at_298_K_kJ_mol": {"ωB97M-V": 53.6, "PW6B95-D3(BJ)": 46.2, "PBE0-D3(BJ)": 44.1, "r²SCAN-D4": 53.4, "range": "9.5 kJ/mol, 19% of their mean size", "signs": "agree"}, "of_which_zero_point_kJ_mol": 4.9, "entropy_at_298_K_J_mol_K": -176.9, "parting": ["W–Cl 2.52 Å, order 0.50", "Si–H 1.69 Å, order 0.40"], "forming": ["W–H 1.78 Å, order 0.51", "Si–Cl 2.25 Å, order 0.76"], "other_bonds_between_the_two": ["W–Si 3.14 Å, order 0.15"], "charge_on_the_first_reactants_atoms_e": 0.03, "spin_on_them": 1.0, "structure_Å": "W 0.00 0.00 0.00; Cl -0.31 -1.27 -2.16; Cl 1.42 -1.60 0.78; Cl 1.32 1.26 -1.27; Cl -2.07 0.90 -0.36; Cl 0.05 1.00 2.01; Cl -0.87 -4.06 -0.55; Si -1.87 -2.34 -0.93; H -2.71 -2.43 -2.13; H -1.03 -1.43 0.22; Cl -3.35 -2.17 0.50"}]}], "rates": {"°C": [100, 200, 300, 400], "log10_rate_constant_cm3_per_molecule_and_s": {"ωB97M-V": [-23.2, -21.5, -20.4, -19.5], "PW6B95-D3(BJ)": [-22.2, -20.7, -19.7, -19.0], "PBE0-D3(BJ)": [-21.9, -20.5, -19.5, -18.8], "r²SCAN-D4": [-23.2, -21.5, -20.3, -19.5], "range": [1.3, 1.0, 0.9, 0.7]}, "ωB97M-V_log10_chance_per_collision": [-13.6, -12.0, -10.8, -10.1], "ωB97M-V_limited_at_300_°C_by": "a saddle", "ωB97M-V_tunnelling_factor_at_the_highest_saddle": [1.0, 1.0, 1.0, 1.0]}, "doubts": ["An open 5d shell has strong spin–orbit coupling, which is left out, and can move these energies by tens of kJ/mol."], "run_times": ["search over shapes, conformers and spins, with the learned potential OrbMol-v2, 4 runs (5 to 6 atoms): 13 to 28 s each on 4 vCPUs (AMD EPYC, Intel Xeon).", "ωB97X-D3(BJ) relaxations and vibrations, and single points in four functionals, in PySCF, 2 runs (6 atoms): 1,281 to 1,793 s each on 16 vCPUs (AMD EPYC).", "ωB97X-D3(BJ) relaxations and vibrations, and single points in four functionals, in PySCF (5 atoms): 66 s on 4 vCPUs (AMD EPYC).", "ωB97X-D3(BJ) relaxations and vibrations, and single points in four functionals, in PySCF (5 atoms): 83 s on 8 vCPUs (Intel Xeon).", "search for a reaction's path, with the learned potential OrbMol-v2, 2 runs (11 atoms): 259 to 552 s each on 16 vCPUs (AMD EPYC, Intel Xeon).", "ωB97X-D3(BJ) saddle search and vibrations, and single points in four functionals, in PySCF (11 atoms): 8,414 s on 16 vCPUs (Intel Xeon).", "CCSD(T) in a triple-zeta basis, and MP2 in that and a quadruple-zeta one, in PySCF, 2 runs (6 atoms): 2,013 to 5,439 s each on 16 vCPUs (AMD EPYC).", "CCSD(T) in a triple-zeta basis, and MP2 in that and a quadruple-zeta one, in PySCF, 2 runs (5 atoms): 63 to 143 s each on 4 vCPUs (AMD EPYC)."]}